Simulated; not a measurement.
{"formula": "NaSbPo2", "space_group": "C2/c", "property": "Bader charges", "method": {"name": "r²SCAN+rVV10, with Bader's analysis of the density", "program": "our DFT code", "known_error": "In our tests on over 100 crystals, our DFT code's and VASP's mean charges of an element differed by 0.01 e in the median, and by about 0.3 e at most, in perchlorates, where our DFT code's match a calculation with all the electrons."}, "notes": ["A Bader charge is not an oxidation state: in a salt it's usually smaller, and in an alloy it also counts how the atoms share the space.", "Our own script averages the atoms' charges, and gives any maximum of the density on a bond between two like atoms of a non-metal or metalloid to those atoms.", "Electrons between the atoms, as in an electride, count as an atom's unless the density has a maximum there.", "The values leave out spin–orbit coupling.", "The remaining notes are on the crystal's structure and ground state.", "Nearly all the compounds of Po from which the hull is built are copies of like elements' compounds, so a missing competing phase is likelier than usual."], "caution": "The crystal's structure or ground state is in some doubt; see the notes after the results.", "structure": {"cell": {"a": 8.842, "b": 9.338, "c": 7.907, "beta": 123.39}, "sites": [["Na", "4e", 0, 0.1508, 0.25], ["Sb", "4e", 0, 0.5948, 0.25], ["Po", "8f", 0.2485, 0.3956, 0.2338]], "relaxed_in": "r²SCAN+rVV10", "starting_structure": "a guess, made by putting other elements into another crystal's structure, with its cell estimated from like compounds, by learned potentials and a fit to DFT's volumes"}, "values": {"mean_charges_e": {"Na": 0.83, "Sb": 0.34, "Po": -0.59}, "mean_basin_volumes_Å3": {"Na": 10.4, "Sb": 30.1, "Po": 47.9}}, "ground_state": {"method": "r²SCAN+rVV10", "program": "our DFT code", "energy_above_hull_meV_per_atom": 7, "magnetic_order": "none"}, "notes_on_the_results": {"notes": ["The remaining notes are on the crystal's structure and ground state.", "The ground state's bands, in r²SCAN+rVV10, touch or overlap only slightly, and that functional can close a real gap.", "Spin–orbit coupling takes the ground state's density of states at the Fermi level from 0.02 to 0.04 per eV per atom."]}, "run_times": {"this_property": ["Our DFT code, r²SCAN+rVV10 single point with Bader charges (8 atoms, 147 k-points): 42 s on 4 vCPUs (Intel Xeon)."]}}